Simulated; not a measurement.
{"material": "R3m BaTiO₃(11-20) on P6/mmm Li₃N(10-10)", "family": "junctions of semiconductors and insulators", "design": {"substrate": "Li3N", "film": "BaTiO3 R3m", "fit": 1}, "method": "One abrupt interface between two stoichiometric slabs in vacuum, at 0 K, with the film strained to the substrate. The bulk runs that line the slabs up are on that build too, but HSE06's edges are from an earlier one, and keep the places that they have there against the middle of r²SCAN+rVV10's gap. Indices are on the axes of each space group's standard setting. Each crystal was relaxed beforehand in r²SCAN+rVV10 in VASP. The learned potential PET-MAD ranked its faces and endings, and with D3 chose the arrangement, and but for magnetic metals and some other magnets set the film's thinning and inner displacements and each slab's far face, which DFT at first holds as they are. On earlier builds of our DFT code (PAW, 480 eV, dipole correction), r²SCAN+rVV10 first relaxed up to 6 Å on each side of the interface, and the same atoms of each slab alone, for up to three pairs of endings. The reported pair is the one that then had the highest work of separation less the cost of its two cuts, which is the potential's less what the bare slabs gain in DFT. Our DFT code's own optimiser moved every atom of the film, in the joined cell and alone, and the substrate's outer layers in the joined cell. The bare substrate stayed as it was. Band edges are those of the unstrained bulk crystals in HSE06, plus any spin–orbit shift, lined up by the atoms' potentials in each slab's middle, and followed to the interface along any field there. The spin–orbit shifts of BaTiO₃ are from r²SCAN in VASP.", "check_against_measurements": {"summary": "The valence offsets were compared with published measurements on 103 pairs, whatever face was measured, and the conduction offsets on 40, many of them derived from measured gaps. They were 0.91 and 0.93 eV off (root mean square). Half of the valence offsets were within 0.38 eV, but 19 missed by over 1 eV, and the worst by 3.9 eV. Sorted afterwards, those with a face that is said to be made neutral by a partly filled plane, or with a warning of a field, did no better than predicting no change, and those with a gap of over 6 eV were about 1.2 eV off. The work and the dipole are unchecked. About a fifth of the library was added after this comparison: most of its magnets, ordered alloys and semimetals, every crystal of over 24 atoms, and those with Pr, Nd or a noble gas.", "properties": {"valence offset": {"bar": "missed, with a mean error in a change of 0.92 eV, against a bar of 0.35 and 1.76 for predicting no change", "least_change_taken_as_resolved": "0.95 eV"}, "conduction offset": {"bar": "missed, with a mean error in a change of 0.70 eV, against a bar of 0.35 and 1.42 for predicting no change", "least_change_taken_as_resolved": "0.95 eV"}}}, "warnings": ["Nothing tests how far the two crystals would react in time, or whether this interface could be grown. Other faces, endings or oxygen contents can give very different values."], "caution": "Some of these results are doubtful; see the notes after them.", "substrate": {"formula": "Li3N", "space_group": "P6/mmm", "lattice_lengths_A": [3.611, 3.611, 3.853], "face": "(10-10)", "cells_in_the_ending": 1, "outer_planes_before_relaxing": "Li, LiN at 1.0 Å, Li at 2.1 Å", "on_the_relaxed_bare_face": "each element's outermost atom lies at a depth of 0.0 Å for Li and 1.1 Å for N", "hse06_gap_eV": 2.01, "r2scan_rvv10_gap_without_spin_orbit_coupling_eV": 1.45, "spin_orbit_coupling_included": false, "bare_ionisation_energy_eV": 3.31, "bare_electron_affinity_eV": 1.3}, "film": {"formula": "BaTiO3", "space_group": "R3m", "lattice_lengths_A": [5.654, 5.654, 6.944], "face": "(11-20)", "cells_in_the_ending": 1, "outer_planes_before_relaxing": "O, BaTiO at 1.4 Å, O₂ at 2.8 Å (the cut goes through a plane of O₂, and leaves it partly filled, with O)", "on_the_relaxed_bare_face": "each element's outermost atom lies at a depth of 0.0 Å for O, 1.0 Å for Ba and 1.3 Å for Ti", "note": "The lattice lengths are the unstrained crystal's, and the bare levels the strained film's.", "hse06_gap_eV": 3.67, "r2scan_rvv10_gap_without_spin_orbit_coupling_eV": 2.59, "spin_orbit_coupling_included": true, "bare_ionisation_energy_eV": 7.15, "bare_electron_affinity_eV": 3.48}, "fit": "2 cells of BaTiO₃(11-20) on 3 of Li₃N(10-10), with [1-10-1] along [0001], in 41.7 Å² and 166 atoms; the film is strained by −3.7% and −4.4% in the plane, and started at +2.2% along its normal", "values": {"valence_offset_eV": null, "conduction_offset_eV": null, "work_of_separation_J_per_m2": null, "shortest_distance_across_A": 1.89, "interface_dipole_eV": null, "alignment": null}, "standard_errors": {"valence_offset_eV": null, "conduction_offset_eV": null, "interface_dipole_eV": null}, "definitions": {"valence_offset_eV": "The film's valence edge less the substrate's.", "conduction_offset_eV": "The film's conduction edge less the substrate's.", "work_of_separation_J_per_m2": "The energy to part the interface into two relaxed slabs, with the film still strained.", "shortest_distance_across_A": "The shortest distance between an atom of the substrate and one of the film.", "interface_dipole_eV": "How far joining raises the film's levels against the substrate's, from where a common vacuum level puts them.", "standard_errors": "Rough allowances for a field in a slab, charge in r²SCAN's bands or a semimetal's gap on the k-mesh. They aren't statistical, and leave out the method's own error."}, "search": ["Li₃N ends, before relaxing and in one cell of its face, in Li, LiN at 1.0 Å, Li at 2.1 Å", "BaTiO₃ ends, before relaxing and in one cell of its face, in O, BaTiO at 1.4 Å, O₂ at 2.8 Å (the cut goes through a plane of O₂, and leaves it partly filled, with O)"], "other_endings": [], "bonding": "shortest distance across 1.89 Å (O–Li, the film's atom first); contacts within 1.17 times their covalent radii and 0.7 Å of both atoms' shortest: O–Li 14.4 per nm² at 1.89–2.18 Å, Ba–N 2.4 per nm² at 2.90 Å, Ba–Li 2.4 per nm² at 3.45 Å", "structure": {"cell_A": [[0.0, 3.853, 0.0], [-10.832, 0.0, 0.0], [0.0, 0.0, 60.48]], "symbols": "Li Li N Li Li Li N Li Li Li N Li Li Li N Li Li Li N Li Li Li N Li Li Li N Li Li Li N Li Li Li N Li Li Li N Li Li Li N Li Li Li N Li Li Li N Li Li Li N Li Li Li N Li Li Li N Li Li Li N Li Li Li N Li Li Li N Li Li Li N Li Li Li N Li Li Li N Li Li Li N Li Li Li N Li O Ba Ti O O O Ba Ti O O O Ba Ti O O O Ba Ti O O O Ba Ti O O O Ba Ti O O O Ba Ti O O O Ba Ti O O O Ba Ti O O O Ba Ti O O O Ba Ti O O O Ba Ti O O O Ba Ti O O O Ba Ti O O", "substrate_atoms": 96, "positions_from_the_learned_potential_A": [[-7.22, 1.92, 7.79], [-5.41, 3.85, 8.79], [-5.42, 1.92, 8.84], [-3.61, 1.92, 9.88], [-5.42, 1.93, 10.9], [-7.22, 0.0, 11.94], [-7.22, 1.93, 11.94], [-5.42, 1.93, 12.97], [-7.22, 1.93, 14.01], [-5.42, 0.0, 15.05], [-5.42, 1.93, 15.05], [-3.61, 1.93, 16.09], [-5.42, 1.93, 17.13], [-7.22, 0.0, 18.18], [-7.22, 1.93, 18.18], [-5.42, 1.93, 19.22], [-7.22, 1.93, 20.26], [-5.42, 0.0, 21.3], [-5.42, 1.93, 21.3], [-3.61, 1.93, 22.35], [-5.42, 1.93, 23.39], [-7.22, 0.0, 24.43], [-7.22, 1.93, 24.43], [-5.42, 1.93, 25.47], [-7.22, 1.93, 26.52], [-5.44, 0.03, 27.54], [-5.43, 1.96, 27.42], [-3.8, 2.01, 28.58], [-5.44, 1.92, 30.3], [-7.47, 3.84, 30.94], [-7.3, 1.9, 30.7], [-3.46, 1.7, 32.26], [-3.61, 1.92, 7.79], [-1.8, 3.85, 8.79], [-1.81, 1.92, 8.84], [-0.0, 1.92, 9.88], [-1.81, 1.93, 10.9], [-3.61, 0.0, 11.94], [-3.61, 1.93, 11.94], [-1.81, 1.93, 12.97], [-3.61, 1.93, 14.01], [-1.81, 0.0, 15.05], [-1.81, 1.93, 15.05], [-0.0, 1.93, 16.09], [-1.81, 1.93, 17.13], [-3.61, 0.0, 18.18], [-3.61, 1.93, 18.18], [-1.81, 1.93, 19.22], [-3.61, 1.93, 20.26], [-1.81, 0.0, 21.3], [-1.81, 1.93, 21.3], [-0.0, 1.93, 22.35], [-1.81, 1.93, 23.39], [-3.61, 0.0, 24.43], [-3.61, 1.93, 24.43], [-1.81, 1.93, 25.47], [-3.61, 1.93, 26.52], [-1.83, 3.83, 27.5], [-1.79, 1.9, 27.48], [-10.83, 2.18, 28.62], [-1.83, 1.63, 29.53], [-3.73, 0.02, 30.59], [-3.51, 1.95, 30.44], [-1.77, 2.89, 31.25], [-10.83, 1.92, 7.79], [-9.02, 3.85, 8.79], [-9.03, 1.92, 8.84], [-7.22, 1.92, 9.88], [-9.03, 1.93, 10.9], [-10.83, 0.0, 11.94], [-0.0, 1.93, 11.94], [-9.03, 1.93, 12.97], [-10.83, 1.93, 14.01], [-9.03, 0.0, 15.05], [-9.03, 1.93, 15.05], [-7.22, 1.93, 16.09], [-9.03, 1.93, 17.13], [-10.83, 0.0, 18.18], [-10.83, 1.93, 18.18], [-9.03, 1.93, 19.22], [-10.83, 1.93, 20.26], [-9.03, 0.0, 21.3], [-9.03, 1.93, 21.3], [-7.22, 1.93, 22.35], [-9.03, 1.93, 23.39], [-10.83, 0.0, 24.43], [-10.83, 1.93, 24.43], [-9.03, 1.93, 25.47], [-10.83, 1.93, 26.52], [-8.98, 0.08, 27.58], [-9.03, 2.01, 27.54], [-7.05, 1.97, 28.68], [-8.98, 2.0, 29.64], [-10.58, 0.24, 30.76], [-0.01, 2.16, 30.7], [-9.12, 2.09, 31.87], [-7.91, 3.71, 52.69], [-6.57, 1.78, 51.63], [-9.09, 3.71, 51.4], [-9.44, 1.79, 51.54], [-7.96, 3.71, 50.0], [-10.72, 3.71, 50.06], [-9.28, 1.77, 48.56], [-1.11, 3.69, 48.58], [-6.58, 1.79, 48.6], [-10.64, 3.71, 47.14], [-7.92, 3.71, 47.18], [-6.6, 1.77, 45.68], [-9.34, 3.68, 45.65], [-9.26, 1.78, 45.72], [-7.93, 3.71, 44.25], [-10.63, 3.71, 44.29], [-9.31, 1.77, 42.79], [-1.22, 3.68, 42.76], [-6.55, 1.78, 42.83], [-10.64, 3.71, 41.36], [-7.92, 3.71, 41.4], [-6.6, 1.77, 39.9], [-9.34, 3.68, 39.87], [-9.26, 1.78, 39.94], [-7.97, 3.7, 38.44], [-10.66, 3.7, 38.44], [-9.29, 1.78, 37.05], [-1.16, 3.7, 37.06], [-6.6, 1.78, 37.03], [-10.75, 3.72, 35.53], [-7.94, 3.71, 35.55], [-6.7, 1.81, 33.53], [-9.21, 3.73, 34.29], [-9.45, 1.81, 34.14], [-8.34, 3.75, 32.72], [-2.49, 3.71, 52.69], [-1.15, 1.78, 51.63], [-3.68, 3.71, 51.4], [-4.02, 1.79, 51.54], [-2.54, 3.71, 50.0], [-5.3, 3.71, 50.06], [-3.86, 1.77, 48.56], [-6.53, 3.69, 48.58], [-1.16, 1.79, 48.6], [-5.22, 3.71, 47.14], [-2.51, 3.71, 47.18], [-1.18, 1.77, 45.68], [-3.93, 3.68, 45.65], [-3.85, 1.78, 45.72], [-2.52, 3.71, 44.25], [-5.21, 3.71, 44.29], [-3.89, 1.77, 42.79], [-6.63, 3.68, 42.76], [-1.14, 1.78, 42.83], [-5.22, 3.71, 41.36], [-2.51, 3.71, 41.4], [-1.18, 1.77, 39.9], [-3.93, 3.68, 39.87], [-3.85, 1.78, 39.94], [-2.53, 3.7, 38.44], [-5.22, 3.7, 38.44], [-3.91, 1.77, 37.05], [-6.57, 3.7, 36.98], [-1.2, 1.78, 36.99], [-5.32, 3.69, 35.5], [-2.57, 3.69, 35.58], [-1.15, 1.76, 34.04], [-3.81, 3.68, 34.29], [-4.09, 1.75, 34.03], [-2.69, 3.68, 32.79]], "relaxed_positions_A": [[-7.22, 1.92, 7.79], [-5.41, 3.85, 8.79], [-5.42, 1.92, 8.84], [-3.61, 1.92, 9.88], [-5.42, 1.93, 10.9], [-7.22, 0.0, 11.94], [-7.22, 1.93, 11.94], [-5.42, 1.93, 12.97], [-7.22, 1.93, 14.01], [-5.42, 0.0, 15.05], [-5.42, 1.93, 15.05], [-3.61, 1.93, 16.09], [-5.42, 1.93, 17.13], [-7.22, 0.0, 18.18], [-7.22, 1.93, 18.18], [-5.42, 1.93, 19.22], [-7.22, 1.93, 20.26], [-5.42, 0.0, 21.3], [-5.42, 1.93, 21.3], [-3.61, 1.93, 22.35], [-5.42, 1.93, 23.39], [-7.22, 0.0, 24.43], [-7.22, 1.93, 24.43], [-5.42, 1.93, 25.47], [-7.22, 1.93, 26.52], [-5.44, 0.01, 27.57], [-5.43, 1.94, 27.45], [-3.81, 1.97, 28.61], [-5.45, 1.9, 30.37], [-7.49, 3.82, 31.03], [-7.31, 1.88, 30.76], [-3.44, 1.65, 32.36], [-3.61, 1.92, 7.79], [-1.8, 3.85, 8.79], [-1.81, 1.92, 8.84], [-0.0, 1.92, 9.88], [-1.81, 1.93, 10.9], [-3.61, 0.0, 11.94], [-3.61, 1.93, 11.94], [-1.81, 1.93, 12.97], [-3.61, 1.93, 14.01], [-1.81, 0.0, 15.05], [-1.81, 1.93, 15.05], [0.0, 1.93, 16.09], [-1.81, 1.93, 17.13], [-3.61, 0.0, 18.18], [-3.61, 1.93, 18.18], [-1.81, 1.93, 19.22], [-3.61, 1.93, 20.26], [-1.81, 0.0, 21.3], [-1.81, 1.93, 21.3], [0.0, 1.93, 22.35], [-1.81, 1.93, 23.39], [-3.61, 0.0, 24.43], [-3.61, 1.93, 24.43], [-1.81, 1.93, 25.47], [-3.61, 1.93, 26.52], [-1.85, 3.85, 27.53], [-1.8, 1.92, 27.51], [-10.83, 2.2, 28.62], [-1.84, 1.68, 29.56], [-3.74, -0.02, 30.61], [-3.53, 1.91, 30.52], [-1.75, 2.86, 31.37], [-10.83, 1.92, 7.79], [-9.02, 3.85, 8.79], [-9.03, 1.92, 8.84], [-7.22, 1.92, 9.88], [-9.03, 1.93, 10.9], [-10.83, 0.0, 11.94], [-0.0, 1.93, 11.94], [-9.03, 1.93, 12.97], [-10.83, 1.93, 14.01], [-9.03, 0.0, 15.05], [-9.03, 1.93, 15.05], [-7.22, 1.93, 16.09], [-9.03, 1.93, 17.13], [-10.83, 0.0, 18.18], [-10.83, 1.93, 18.18], [-9.03, 1.93, 19.22], [-10.83, 1.93, 20.26], [-9.03, 0.0, 21.3], [-9.03, 1.93, 21.3], [-7.22, 1.93, 22.35], [-9.03, 1.93, 23.39], [-10.83, 0.0, 24.43], [-10.83, 1.93, 24.43], [-9.03, 1.93, 25.47], [-10.83, 1.93, 26.52], [-8.97, 0.07, 27.6], [-9.02, 1.99, 27.56], [-7.04, 1.94, 28.7], [-8.98, 2.0, 29.66], [-10.61, 0.27, 30.73], [0.0, 2.2, 30.67], [-9.16, 2.11, 31.92], [-7.87, 3.65, 52.81], [-6.54, 1.72, 51.76], [-9.06, 3.65, 51.52], [-9.4, 1.72, 51.64], [-7.93, 3.65, 50.11], [-10.69, 3.65, 50.18], [-9.24, 1.72, 48.69], [-1.04, 3.65, 48.72], [-6.57, 1.73, 48.7], [-10.6, 3.65, 47.29], [-7.91, 3.65, 47.23], [-6.53, 1.72, 45.83], [-9.2, 3.65, 45.83], [-9.27, 1.72, 45.8], [-7.9, 3.65, 44.37], [-10.62, 3.65, 44.35], [-9.25, 1.72, 42.94], [-1.09, 3.65, 42.96], [-6.56, 1.72, 42.9], [-10.62, 3.65, 41.48], [-7.92, 3.65, 41.45], [-6.55, 1.72, 40.02], [-9.21, 3.65, 40.09], [-9.29, 1.72, 40.01], [-7.94, 3.65, 38.58], [-10.64, 3.65, 38.55], [-9.26, 1.73, 37.19], [-1.12, 3.65, 37.25], [-6.59, 1.72, 37.15], [-10.74, 3.66, 35.65], [-7.93, 3.66, 35.67], [-6.7, 1.76, 33.59], [-9.19, 3.68, 34.43], [-9.45, 1.75, 34.24], [-8.31, 3.69, 32.84], [-2.45, 3.65, 52.81], [-1.13, 1.72, 51.76], [-3.64, 3.65, 51.52], [-3.99, 1.72, 51.64], [-2.51, 3.65, 50.11], [-5.27, 3.65, 50.18], [-3.82, 1.72, 48.69], [-6.45, 3.65, 48.72], [-1.15, 1.73, 48.7], [-5.19, 3.65, 47.29], [-2.5, 3.65, 47.23], [-1.11, 1.72, 45.83], [-3.78, 3.65, 45.83], [-3.85, 1.73, 45.8], [-2.49, 3.65, 44.37], [-5.2, 3.65, 44.35], [-3.83, 1.72, 42.94], [-6.52, 3.65, 42.97], [-1.15, 1.72, 42.91], [-5.2, 3.65, 41.46], [-2.51, 3.65, 41.45], [-1.13, 1.72, 40.07], [-3.83, 3.65, 40.1], [-3.86, 1.72, 40.01], [-2.5, 3.65, 38.58], [-5.22, 3.65, 38.53], [-3.89, 1.72, 37.2], [-6.52, 3.65, 37.14], [-1.19, 1.72, 37.1], [-5.31, 3.63, 35.61], [-2.57, 3.64, 35.7], [-1.16, 1.71, 34.26], [-3.8, 3.63, 34.42], [-4.08, 1.7, 34.14], [-2.67, 3.61, 32.93]], "largest_force_eV_per_A": 0.016}, "notes_on_the_results": {"warnings": ["In the slab of BaTiO₃, the elements' potentials have shifted from the bulk's by amounts that differ by 0.30 eV, and their mean places its edges.", "BaTiO₃'s bare levels, and so the dipole, are those of its partly filled plane, and may be far from a real surface's. So may the line-up, where the crystals hardly bond.", "The joined cell has rearranged, moving an atom of Li in Li₃N by 2.1 Å, and another search could end elsewhere.", "The film is thin, and has vacuum above it, so one under an electrode could keep more polarisation. Where the cell is wide enough, it may have lost its field by splitting into columns that are polarised in opposite directions, in a pattern that depends on the cell and can differ between the joined cell and the film alone. The comparison with measurements had nearly rigid films, and doesn't test a freed one.", "In r²SCAN+rVV10 the joined cell has next to no gap, so charge may have passed between the crystals, which can keep the film polarised there. Its structure and bonding are less sure for that."], "why_null": "Values of valence_offset_eV, conduction_offset_eV, work_of_separation_J_per_m2, interface_dipole_eV and alignment that aren't known to be sound are left out."}, "run_times": ["structure search with the learned potential PET-MAD and D3 (166 atoms): 466 s on 16 vCPUs (AMD EPYC).", "r²SCAN+rVV10 potentials and edges of a bulk crystal in our DFT code, 2 runs (4 to 5 atoms): 4 to 8 s each on 16 vCPUs (AMD EPYC, Intel Xeon).", "HSE06 band edges of a bulk crystal in our DFT code, 2 runs (4 to 5 atoms): 6 s each on 16 vCPUs (AMD EPYC).", "r²SCAN+rVV10 relaxation of a slab in our DFT code, 3 runs (70 to 166 atoms): 22 to 237 s each on 16 vCPUs (AMD EPYC, Intel Xeon).", "r²SCAN+rVV10 single point of a slab in our DFT code, 3 runs (70 to 166 atoms): 29 to 128 s each on 16 vCPUs (Intel Xeon).", "r²SCAN+rVV10 single point of a slab in our DFT code, 2 runs (166 atoms): 194 to 341 s each on 16 vCPUs (Intel Xeon).", "r²SCAN+rVV10 single point of a slab in our DFT code, 3 runs (70 to 96 atoms): 54 to 123 s each on 8 vCPUs (Intel Xeon).", "potentials and band edges of a bulk crystal in our DFT code, in r²SCAN+rVV10, 2 runs (4 to 5 atoms): 4 s each on 16 vCPUs (AMD EPYC, Intel Xeon).", "r²SCAN+rVV10 relaxation of a slab in our DFT code, by its own optimiser (166 atoms): 350 s on 32 vCPUs (Intel Xeon).", "r²SCAN+rVV10 relaxation of a slab in our DFT code, by its own optimiser (70 atoms): 75 s on 16 vCPUs (Intel Xeon).", "HSE06 band edges of Li₃N, at listed points and over the zone, in our DFT code (4 atoms): 9 s on 16 vCPUs (AMD EPYC).", "HSE06 band edges of BaTiO₃, at listed points and over the zone, in our DFT code (5 atoms): 9 s on 16 vCPUs (AMD EPYC)."]}